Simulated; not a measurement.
{"film": "amorphous In–Zn oxide (In:Zn = 2:1)", "defect": "a doubly ionised oxygen vacancy", "series": "Oxygen vacancies in whole cells of amorphous In–Ga–Zn oxides, from film to film", "method": "Plane-wave PAW DFT in our DFT code, at the one k-point (¼, ¼, ¼) and at the film's own fixed lattice. r²SCAN found the structures, with the middle of a smooth cutoff at 330 eV in the searches and then at 540 eV. HSE06, DD-PBE0 and HISS are single points at those structures, at 510 eV. DD-PBE0 has 1/ε∞ = 0.246 of exact exchange, by the film's calculated ε∞, and HISS is a double range-separated hybrid. An even number of electrons was relaxed without spin, and then tested for a lower magnetic state in r²SCAN, but not in the hybrids. \"HSE06, relaxed\" has each structure converged again in HSE06. The search alone was at the k-point (½, ½, ½). A site is named by the metals about its O in the perfect film. A vacancy's site is the O's place that is left over when all O are matched to those by the least movement. The vacancy was relaxed at every O, and again with each near O halfway into it. Further starts came from a learned potential, which relaxed nine hard shakes at every O, and annealed the 16 lowest sites for 16 ps at up to 900 K. The neutral vacancy was relaxed at every O and about the lowest ionised forms, with metals drawn together, but had no anneal of its own, which may raise the level. A neutral form counts only if it keeps its electrons, though one that gives them to the conduction band may lie lower. A minimum or a hop wasn't kept if its atoms that move over 0.5 Å (16 or more, for a neutral form) form a chain across the cell, and so join their own images. A glass can relax for good when it's disturbed. So at low or limiting minima the defect was undone and the film relaxed, and any gain of over 0.05 eV was added back there, and at each minimum that is nearer to that film than to the first. That test can miss a gain, so a low site may still owe some of its depth to one. It can also find a gain that a form hadn't taken, which puts that form too high. A vacancy's O was put back in its own place and in other holes, 24 of them for the lowest sites. Hops between those minima were then tried in rounds, the likeliest to carry the flow first, by nudged elastic bands, and each saddle was converged and relaxed down both sides. It gets the lesser of their gains, and lies no lower than either. A converged elastic band also joins its own ends, at its top, and a low one that failed to was run longer, with twice the images. A band can step over a narrow saddle or a gain, or pass through a minimum or a hop that spans the cell, and so may join its ends too low. A minimum's chain across the cell was counted from the first film. But once the search had ended, up to two refused minima of charge +2 were tested further, if they lay over 0.05 eV under the lowest and had no chain as counted from a film that had relaxed for good. Each was kept if it stayed that low after more tests for a gain, and also after allowing for its change against plain vacancies in a cell four times as large. A gain that those tests found was also added back at any kept minimum that is nearer to its film than to every earlier one. The long-range barrier is the top of the lowest way that was found from a site to its own periodic image, over the cell's lowest site, without the zero-point energy. The diffusivity D is that of one defect in equilibrium on the whole periodic network, as the mean of three axes. The search aims at the lowest way in any direction, so D is often that of one channel, which repeats from cell to cell. Rates are from harmonic transition-state theory with quantum modes and no thermal expansion, times Skodje and Truhlar's tunnelling factor for a parabolic barrier. A prefactor is one saddle's rate divided by exp(−barrier/kT), so it includes the zero-point energy, which the barrier leaves out. Every method's rate has r²SCAN's prefactor, in which any other mode within 15 cm⁻¹ of zero counts as 15. The modes are the whole cell's, at the search's settings. A site's share of the time includes its vibrations' free energy, and a rate from the lowest site counts only for that site's share. Only the sites and saddles that matter most were converged at 540 eV, and have their own hybrids and modes. The rest keep the search's energies, moved as those moved on average, though a hybrid can reorder them by a few tenths of an eV. A linear fit of ours, of the hybrids' energies to interatomic distances, then picked any further minima of charge +2 that a hybrid might put under the lowest, and up to three of those were converged too. One was passed over if it lay in another relaxed film, or if its own or a neighbour's undoing showed a gain in r²SCAN, or by that fit one of over half its depth in a hybrid. No value is the fit's. It also picked saddles to converge, where their assumed heights made a hybrid's way across seem too low or too high. A step's free energy is never taken as lower than that of either end. Where unconverged minima more than halved D in that way, the weightiest were converged too. A missed hop would make D too low, and a missed deeper site too high. A real film also has rarer and deeper sites than one cell, and other defects that trap, so fewer defects should move more slowly there. A formation energy has the Fermi level at the same method's conduction edge, with the atoms at rest, counts O from ½O₂ and H from ½H₂, and has Kumagai and Oba's correction for a charge's images, as the mean over the cell's converged structures at that charge. The level is the Fermi level at which the lowest forms that were found at the two charges tie, wherever they lie in the cell. It's counted from that edge, so one in the gap is negative. D is the vacancy's, as the net flow of O that it carries, and not a tracer's. D at the edge is for the Fermi level at the conduction edge, if the ionised vacancy freely becomes the cell's lowest neutral one, which is assumed not to move. That one's hops would raise it, and a lower neutral form would lower it. It leaves out the charge +1, and the change in vibrations between those two. In, Ga and Zn count as bonded to O within 2.65, 2.35 and 2.5 Å, and to H within 2.45, 2.2 and 2.25. A bond to O is broken or made if it passes that by 0.15 Å on both sides.", "film's_making": "The film is modelled by 8 cubic, periodic and stoichiometric cells of 168 atoms, with no surface and no hydrogen of their own. A learned potential cooled each from a melt, at 30 K/ps from 1,900 to 700 K, at no pressure. Most compositions were cooled more slowly, but those like this one then tend to crystallise. r²SCAN relaxed the cells to zero pressure, though a cube keeps a shear stress of about 1 GPa, and aged them: it put a vacancy (neutral, and +2) or a proton at each O, or a hydride beside each metal atom, relaxed, undid that and relaxed again, and kept any form that was over 0.04 eV lower with no O–O or metal–metal bond. A wider search can still find lower ones. A sputtered or ALD film isn't made so, and its structure may differ.", "known_errors": "An ionised vacancy's change fills much of so small a cell, so one cell's figures are rough. In six cells of different compositions, r²SCAN's search went on with more starts at every O, about 65% more hops and a longer anneal at 1,000 K. That found a lower way across in three, by 0.10 to 0.32 eV, and moved the barrier by 0.13 eV (root mean square; 9%) and D at 300 °C by 0.9 of a decade. In 12 cells the lowest site and the two weightiest saddles were converged again in a cell eight times as large, in r²SCAN at the lower cutoff and with no new search. The heights of 19 saddles moved by 0.27 eV (root mean square; 19% of the mean barrier), and by up to 0.8, while 5 didn't converge. None of those cells was of lowered density. A minimum that is nearer to several relaxed films than to the first takes the greatest of their gains, which may be too much. At the search's own sites every method takes r²SCAN's gain, which the lowest has in about a third of the cells. Some of a site's depth in a hybrid may be a gain of the film's that r²SCAN lacks. The remaining tests were of single hops in such films. At the full cutoff and with opposite finite differences, 12 hops' r²SCAN prefactors moved by 0.08 of a decade (root mean square; 20%), but the harmonic approximation itself wasn't tested. At the same structures, 31 r²SCAN barriers differed in VASP by 0.05 eV (root mean square; 6%). Against the RPA at the same structures, 36 barriers of defects with H were on average 12% lower in r²SCAN, and 7 to 8% in HSE06 and DD-PBE0, while HISS's scattered by 12%. For 24 of bare vacancies, the root mean square difference was 5% in HSE06 and DD-PBE0, 10% in r²SCAN and 14% in HISS.", "lab_check": "We found no measured barrier or rate that is known to be this defect's, so these values are unchecked. Models of films' anneals and transistors' drift that were built on like calculations have missed their tests against measurements.", "cell": {"name": "cell 8", "atoms": "In48 Zn24 O96", "side_Å": 13.08, "film's_density_g/cm³": 6.48, "defects_per_cm³": "4e+20"}, "search": "686 relaxations and 630 tried hops gave 438 minima and 271 saddles that were kept. Of those, 3 sites and 15 tops were converged at 540 eV and kept, which in r²SCAN at 300 °C have 99% of the defect's time and 76% of the resistance. The main ones are given.", "lowest_sites": [{"site": "O 120 (In2Zn)", "film's_change": {"furthest_move": "O by 2.27 Å", "move_over_0.5_Å": "13 O, 4 In and 2 Zn", "bonds_broken": "9 In–O and 5 Zn–O", "bonds_made": "11 In–O and 6 Zn–O"}, "over_the_lowest_eV": {"r²SCAN": 0.0, "HSE06": 0.01, "DD-PBE0": 0.0, "HISS": 0.02, "HSE06, relaxed": 0.0}, "share_of_the_defect's_time_in_r²SCAN": {"100 °C": "78%", "400 °C": "61%"}}, {"site": "O 120 (In2Zn)", "film's_change": {"furthest_move": "O by 2.24 Å", "move_over_0.5_Å": "12 O, 4 In and 1 Zn", "bonds_broken": "9 In–O and 4 Zn–O", "bonds_made": "10 In–O and 5 Zn–O"}, "over_the_lowest_eV": {"r²SCAN": 0.04, "HSE06": 0.0, "DD-PBE0": 0.0, "HISS": 0.0, "HSE06, relaxed": 0.02}, "share_of_the_defect's_time_in_r²SCAN": {"100 °C": "12%", "400 °C": "17%"}}], "lowest_way_across_in_r²SCAN": {"steps": 18, "sites": "O 80 (In2Zn), O 120 (In2Zn), O 91 (InZn3), O 80 (In2Zn), O 115 (InZn3), O 123 (In3Zn), O 105 (In4), O 78 (In2Zn2), O 127 (Zn4), O 80 (In2Zn)"}, "limiting_steps": [{"step": "O moves into the vacancy", "top": "a saddle", "sites": ["InZn3", "InZn3"], "O_moves_Å": 1.37, "film's_change": {"furthest_move": "O by 1.90 Å", "move_over_0.5_Å": "7 O, 2 Zn and 2 In", "bonds_broken": "7 In–O and 6 Zn–O", "bonds_made": "3 In–O and 6 Zn–O"}, "moving_O's_metals": "Zn at 1.91 Å (5 O), Zn at 2.00 Å (5 O), In at 2.02 Å (4 O)", "atoms_within_3.5_Å_of_the_moving_O_xyz": "O 0.00 0.00 0.00; Zn 0.94 -0.47 1.60; Zn 0.30 -1.75 -0.92; In -1.26 1.47 -0.58; Zn 2.15 0.80 -1.19; O 1.89 -1.98 0.50; O 1.80 -0.93 -2.05; Zn -1.89 -1.85 1.26; O -1.17 0.91 -2.56; O 2.39 1.96 0.34; O -0.66 -3.12 0.32; O -0.14 -1.78 2.68; O 0.16 1.32 3.03; O -3.20 -0.89 0.04", "imaginary_wavenumber_cm⁻¹": 72, "over_the_lowest_site_eV": {"r²SCAN": 1.83, "HSE06": 1.74, "DD-PBE0": 1.74, "HISS": 1.78, "HSE06, relaxed": 1.75}, "prefactor_from_r²SCAN's_lowest_site_THz": {"100 °C": 5300.0, "200 °C": 5800.0, "300 °C": 6200.0, "400 °C": 6400.0}, "share_of_the_network's_resistance_in_r²SCAN": {"100 °C": "43%", "400 °C": "32%"}}, {"step": "O moves into the vacancy", "top": "a saddle", "sites": ["InZn3", "In2Zn"], "O_moves_Å": 1.77, "film's_change": {"furthest_move": "O by 1.96 Å", "move_over_0.5_Å": "4 O, 2 Zn and 1 In", "bonds_broken": "3 In–O and 3 Zn–O", "bonds_made": "4 In–O and 4 Zn–O"}, "moving_O's_metals": "Zn at 1.93 Å (4 O), In at 2.04 Å (5 O), Zn at 2.16 Å (5 O)", "atoms_within_3.5_Å_of_the_moving_O_xyz": "O 0.00 0.00 0.00; Zn 1.81 0.53 -0.42; In -1.05 1.21 1.25; Zn 0.67 -1.87 -0.85; O 2.33 -1.43 0.09; In -1.32 -2.19 1.60; O -0.51 -1.81 -2.37; O -1.63 -0.33 2.59; O 2.29 0.42 -2.30; Zn 2.06 -1.63 1.96; O -0.04 3.12 1.04; In -1.28 -0.05 -3.06; O -0.24 -3.33 0.22; O -2.78 -2.06 0.09", "imaginary_wavenumber_cm⁻¹": 45, "over_the_lowest_site_eV": {"r²SCAN": 1.83, "HSE06": 1.74, "DD-PBE0": 1.74, "HISS": 1.73, "HSE06, relaxed": 1.75}, "prefactor_from_r²SCAN's_lowest_site_THz": {"100 °C": 1800.0, "200 °C": 2100.0, "300 °C": 2300.0, "400 °C": 2400.0}, "share_of_the_network's_resistance_in_r²SCAN": {"100 °C": "12%", "400 °C": "8%"}}, {"step": "the film rearranges about the defect", "top": "a saddle", "sites": ["In4", "In3Zn"], "O_moves_Å": 1.43, "film's_change": {"furthest_move": "O by 1.43 Å", "move_over_0.5_Å": "2 O, 2 In and 1 Zn", "bonds_broken": "3 In–O and 1 Zn–O", "bonds_made": "3 In–O and 1 Zn–O"}, "moving_O's_metals": "Zn at 1.91 Å (4 O), Zn at 1.93 Å (5 O), Zn at 1.99 Å (4 O)", "atoms_within_3.5_Å_of_the_moving_O_xyz": "O 0.00 0.00 0.00; Zn -0.21 -0.49 1.84; Zn -0.82 1.32 -1.14; Zn 0.86 -0.93 -1.54; O -0.10 0.24 -2.74; O 1.09 0.84 2.62; O 2.60 -1.31 -0.71; In 1.84 2.09 1.20; O 0.57 -2.34 2.03; O -1.50 2.88 -0.10; Zn 2.22 -2.27 1.03; In -3.04 -1.08 -1.01; O -2.68 0.88 -1.88; Zn -0.98 -3.07 1.17", "imaginary_wavenumber_cm⁻¹": 108, "over_the_lowest_site_eV": {"r²SCAN": 1.49, "HSE06": 1.3, "DD-PBE0": 1.31, "HISS": 1.11, "HSE06, relaxed": 1.31}, "prefactor_from_r²SCAN's_lowest_site_THz": {"100 °C": 62.0, "200 °C": 81.0, "300 °C": 95.0, "400 °C": 100.0}, "share_of_the_network's_resistance_in_r²SCAN": {"100 °C": "0%", "400 °C": "12%"}}, {"step": "O moves into the vacancy", "top": "a saddle", "sites": ["Zn4", "In2Zn"], "O_moves_Å": 1.61, "film's_change": {"furthest_move": "O by 1.61 Å", "move_over_0.5_Å": "3 O", "bonds_broken": "1 Zn–O", "bonds_made": "1 Zn–O"}, "moving_O's_metals": "Zn at 1.87 Å (4 O), Zn at 1.88 Å (4 O), Zn at 1.94 Å (4 O)", "atoms_within_3.5_Å_of_the_moving_O_xyz": "O 0.00 0.00 0.00; Zn -0.63 -1.26 -1.23; Zn 0.64 -0.65 1.65; Zn 0.24 1.72 -0.87; O 1.64 0.91 2.22; O -0.19 1.24 -2.72; O -1.62 -2.63 0.00; O -0.93 3.03 0.17; O 1.93 2.59 -0.09; O -0.88 -1.31 2.86; In -2.57 -1.49 1.43; Zn 2.96 -0.24 -1.53; In -2.34 2.11 1.30; O 0.44 -2.68 -2.07; O -1.99 -1.13 -2.61", "imaginary_wavenumber_cm⁻¹": 98, "over_the_lowest_site_eV": {"r²SCAN": 1.66, "HSE06": 1.44, "DD-PBE0": 1.45, "HISS": 1.2, "HSE06, relaxed": 1.45}, "prefactor_from_r²SCAN's_lowest_site_THz": {"100 °C": 0.76, "200 °C": 1.1, "300 °C": 1.4, "400 °C": 1.6}, "share_of_the_network's_resistance_in_r²SCAN": {"100 °C": "1%", "400 °C": "0%"}, "sets_the_barrier_in": ["r²SCAN"]}, {"step": "the film rearranges about the defect", "top": "a saddle", "sites": ["In3Zn"], "O_moves_Å": 1.25, "film's_change": {"furthest_move": "O by 1.25 Å", "move_over_0.5_Å": "1 O, 1 Zn and 1 In", "bonds_broken": "2 In–O and 2 Zn–O", "bonds_made": "2 In–O and 2 Zn–O"}, "moving_O's_metals": "Zn at 1.94 Å (5 O), In at 2.01 Å (5 O), Zn at 2.29 Å (5 O)", "atoms_within_3.5_Å_of_the_moving_O_xyz": "O 0.00 0.00 0.00; Zn 1.13 0.26 -1.55; In -1.59 0.92 0.80; Zn 1.25 -1.74 0.83; In 1.42 2.08 0.91; O 1.77 -1.77 -1.03; O 0.38 1.34 2.56; O 2.66 1.16 -0.55; O 2.42 -0.49 1.71; O -2.32 -0.73 1.98; O -0.87 3.01 0.24; Zn 0.43 -2.39 -2.22; O -0.17 -2.47 2.17; In -1.91 -2.56 0.85; O 0.54 -0.51 -3.28", "imaginary_wavenumber_cm⁻¹": 113, "over_the_lowest_site_eV": {"r²SCAN": 1.56, "HSE06": 1.54, "DD-PBE0": 1.54, "HISS": 1.47, "HSE06, relaxed": 1.54}, "prefactor_from_r²SCAN's_lowest_site_THz": {"100 °C": 180.0, "200 °C": 220.0, "300 °C": 240.0, "400 °C": 260.0}, "share_of_the_network's_resistance_in_r²SCAN": {"100 °C": "0%", "400 °C": "0%"}, "sets_the_barrier_in": ["HISS"]}, {"step": "the film rearranges about the defect", "top": "a saddle", "sites": ["In2Zn"], "O_moves_Å": 1.04, "film's_change": {"furthest_move": "Zn by 1.07 Å", "move_over_0.5_Å": "1 Zn and 2 O", "bonds_broken": "1 In–O and 2 Zn–O", "bonds_made": "1 In–O and 2 Zn–O"}, "moving_O's_metals": "In at 2.14 Å (6 O), In at 2.15 Å (6 O), In at 2.19 Å (6 O)", "atoms_within_3.5_Å_of_the_moving_O_xyz": "O 0.00 0.00 0.00; In -1.08 -1.52 1.06; In 1.80 0.31 1.14; In 0.07 1.75 -1.32; Zn 1.49 -1.85 -1.31; O 0.68 -1.03 2.51; O 2.02 2.00 -0.17; O -2.15 1.89 -0.83; O 2.87 -0.82 -0.42; O -2.96 -0.75 0.02; In -2.59 1.23 1.11; O 1.48 0.76 -2.64; O -1.95 -0.14 2.53; O -1.05 -3.03 -0.35; O 0.87 1.99 2.58", "imaginary_wavenumber_cm⁻¹": 88, "over_the_lowest_site_eV": {"r²SCAN": 1.54, "HSE06": 1.52, "DD-PBE0": 1.52, "HISS": 1.48, "HSE06, relaxed": 1.54}, "prefactor_from_r²SCAN's_lowest_site_THz": {"100 °C": 130.0, "200 °C": 150.0, "300 °C": 160.0, "400 °C": 170.0}, "share_of_the_network's_resistance_in_r²SCAN": {"100 °C": "0%", "400 °C": "0%"}, "sets_the_barrier_in": ["HSE06, relaxed"]}, {"step": "the film rearranges about the defect", "top": "a saddle", "sites": ["In2Zn"], "O_moves_Å": 0.98, "film's_change": {"furthest_move": "O by 0.98 Å", "move_over_0.5_Å": "2 O", "bonds_broken": "1 In–O and 1 Zn–O", "bonds_made": "1 In–O and 1 Zn–O"}, "moving_O's_metals": "In at 2.17 Å (6 O), In at 2.17 Å (6 O), In at 2.22 Å (6 O)", "atoms_within_3.5_Å_of_the_moving_O_xyz": "O 0.00 0.00 0.00; In -1.07 -1.50 1.14; In 1.78 0.37 1.18; In 0.03 1.81 -1.29; Zn 1.32 -1.77 -1.19; O 0.68 -0.98 2.55; O 1.97 2.05 -0.14; O 2.83 -0.77 -0.38; O -2.15 1.99 -0.80; In -2.57 1.22 1.10; O -2.95 -0.81 0.20; O 1.44 0.83 -2.62; O -0.96 -2.97 -0.32; O -1.93 -0.07 2.60; O 0.88 2.03 2.61", "imaginary_wavenumber_cm⁻¹": 98, "over_the_lowest_site_eV": {"r²SCAN": 1.54, "HSE06": 1.52, "DD-PBE0": 1.52, "HISS": 1.5, "HSE06, relaxed": 1.54}, "prefactor_from_r²SCAN's_lowest_site_THz": {"100 °C": 84.0, "200 °C": 94.0, "300 °C": 99.0, "400 °C": 100.0}, "share_of_the_network's_resistance_in_r²SCAN": {"100 °C": "0%", "400 °C": "0%"}, "sets_the_barrier_in": ["HSE06", "DD-PBE0"]}], "long-range_barrier_eV": {"r²SCAN": 1.66, "HSE06": 1.52, "DD-PBE0": 1.52, "HISS": 1.47, "HSE06, relaxed": 1.54}, "its_range_across_methods": {"eV": 0.19, "percent_of_their_mean": 12}, "that_barrier_plus_the_lowest_site's_formation_energy_eV": {"r²SCAN": 2.49, "HSE06": 2.6, "DD-PBE0": 3.18, "HISS": 3.71, "HSE06, relaxed": 2.66}, "plainly_relaxed_vacancies_over_the_lowest_site_in_r²SCAN_eV": {"least": 0.27, "median": 1.78}, "level_(+2/0)_between_the_lowest_forms,_from_the_conduction_edge_eV": {"r²SCAN": 0.98, "HSE06": 0.74, "DD-PBE0": 0.45, "HISS": 0.33, "HSE06, relaxed": 0.72}, "diffusivity": {"100 °C": {"log10_of_D_in_cm²/s": {"r²SCAN": -22.9, "HSE06": -21.8, "DD-PBE0": -21.8, "HISS": -19.8, "HSE06, relaxed": -21.8}, "range_in_decades": 3.2, "log10_of_D_at_the_edge": "the same"}, "200 °C": {"log10_of_D_in_cm²/s": {"r²SCAN": -17.8, "HSE06": -17.0, "DD-PBE0": -17.0, "HISS": -15.7, "HSE06, relaxed": -17.0}, "range_in_decades": 2.1, "log10_of_D_at_the_edge": "the same"}, "300 °C": {"log10_of_D_in_cm²/s": {"r²SCAN": -14.5, "HSE06": -13.9, "DD-PBE0": -13.9, "HISS": -13.1, "HSE06, relaxed": -13.9}, "range_in_decades": 1.4, "log10_of_D_at_the_edge": "the same"}, "400 °C": {"log10_of_D_in_cm²/s": {"r²SCAN": -12.2, "HSE06": -11.8, "DD-PBE0": -11.8, "HISS": -11.3, "HSE06, relaxed": -11.7}, "range_in_decades": 0.9, "log10_of_D_at_the_edge": "the same"}}, "Arrhenius_fit_of_D": {"activation_energy_eV": {"r²SCAN": 1.79, "HSE06": 1.66, "DD-PBE0": 1.67, "HISS": 1.42, "HSE06, relaxed": 1.68}, "log10_of_D0_in_cm²/s": {"r²SCAN": 1.2, "HSE06": 0.7, "DD-PBE0": 0.8, "HISS": -0.6, "HSE06, relaxed": 0.9}}, "notes": ["The defect was undone at 31 minima of charge +2, and gains of up to 0.41 eV were added back at 23 of all 438. Without that, r²SCAN's barrier in the search would be 1.75 eV and not 1.65.", "At 1 of the converged sites and tops the run in relaxed HSE06 failed or moved away, so the HSE06 single point stands in, plus the others' mean change on relaxing."], "run_times": ["rough r²SCAN relaxations of a search, in our DFT code, 151 runs (168 atoms): 50 to 1,395 s each on 4 vCPUs (AMD EPYC, Intel Xeon).", "rough r²SCAN searches for saddles, from guesses or nudged elastic bands, with their descents, in our DFT code, 480 runs (167 atoms): 96 to 5,490 s each on 4 vCPUs (AMD EPYC, Intel Xeon).", "rough r²SCAN nudged elastic bands with twice the images, and their saddles and descents, in our DFT code, 2 runs (167 atoms): 832 to 1,601 s each on 8 vCPUs (AMD EPYC, Intel Xeon).", "r²SCAN relaxation and single point, in our DFT code, 3 runs (167 atoms): 182 to 753 s each on 8 vCPUs (AMD EPYC, Intel Xeon).", "single points in HSE06, DD-PBE0, HISS, with the search for lower states, in our DFT code, 18 runs (167 atoms): 39 to 63 s each on one H100.", "HSE06 relaxation and single point, in our DFT code, 3 runs (167 atoms): 21 to 23 s each on one H100.", "the whole cell's rough r²SCAN force constants, by finite differences, in our DFT code, 18 runs (167 atoms): 136 to 189 s each on one H100.", "r²SCAN saddle search and single point, in our DFT code, 15 runs (167 atoms): 208 to 917 s each on 8 vCPUs (AMD EPYC, Intel Xeon).", "HSE06 saddle search and single point, in our DFT code, 15 runs (167 atoms): 27 to 59 s each on one H100.", "the molecule O₂ in each method, in our DFT code (2 atoms): 246 s on 8 vCPUs (AMD EPYC)."]}